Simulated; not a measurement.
{"formula": "TlP3O9", "space_group": "Cc", "property": "Bader charges", "method": {"name": "r²SCAN, with Bader's analysis of the density", "program": "our DFT code", "known_error": "In our tests on over 100 crystals, our DFT code's and VASP's mean charges of an element differed by 0.01 e in the median, and by about 0.3 e at most, in perchlorates, where our DFT code's match a calculation with all the electrons."}, "notes": ["Sites are numbered by element in the order of the structure's list, and are given only where an element's atoms differ by 0.05 e or more.", "A Bader charge is not an oxidation state: in a salt it's usually smaller, and in an alloy it also counts how the atoms share the space.", "Our own script averages the atoms' charges, and gives any maximum of the density on a bond between two like atoms of a non-metal or metalloid to those atoms.", "The values leave out spin–orbit coupling.", "The remaining notes are on the crystal's structure and ground state.", "The gap in r²SCAN is typically 20 to 30% too narrow, by our tests."], "structure": {"cell": {"a": 13.794, "b": 6.709, "c": 9.791, "beta": 128.6}, "sites": [["Tl", "4a", 0, 0.233, 0], ["P", "4a", 0.1452, 0.4171, 0.8264], ["P", "4a", 0.2529, 0.0808, 0.7701], ["P", "4a", 0.351, 0.3949, 0.6677], ["O", "4a", 0.0479, 0.3385, 0.8343], ["O", "4a", 0.1012, 0.4982, 0.155], ["O", "4a", 0.1266, 0.0325, 0.605], ["O", "4a", 0.2268, 0.4183, 0.4721], ["O", "4a", 0.2445, 0.2479, 0.8797], ["O", "4a", 0.3304, 0.184, 0.7189], ["O", "4a", 0.3299, 0.0817, 0.3954], ["O", "4a", 0.3529, 0.4462, 0.2764], ["O", "4a", 0.4622, 0.3803, 0.6757]], "relaxed_in": "r²SCAN", "starting_structure": "a guess, made by putting other elements into another crystal's structure, and relaxing or resizing it with learned potentials"}, "values": {"mean_charges_e": {"Tl": 1.93, "P": 3.89, "O": -1.51}, "charges_of_unlike_sites_e": {"O1": -1.47, "O2": -1.45, "O3": -1.47, "O4": -1.6, "O5": -1.6, "O6": -1.6, "O7": -1.48, "O8": -1.46, "O9": -1.46}, "mean_basin_volumes_Å3": {"Tl": 15.2, "P": 2.9, "O": 16.7}}, "ground_state": {"method": "r²SCAN", "program": "our DFT code", "energy_above_hull_meV_per_atom": 0, "magnetic_order": "none"}, "run_times": {"this_property": ["Our DFT code, r²SCAN single point with Bader charges (26 atoms, 120 k-points): 25 s on 16 vCPUs (Intel Xeon)."]}}